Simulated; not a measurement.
{"material": "P2₁3 CoSi(110) on P2₁/m TiS₃(001)", "family": "metals on semiconductors and insulators", "design": {"substrate": "TiS3", "film": "CoSi", "fit": 1}, "method": "One abrupt interface between two stoichiometric slabs in vacuum, at 0 K, with the film strained to the substrate. Indices are on the axes of each space group's standard setting. Each crystal was relaxed beforehand in r²SCAN+rVV10 in VASP. The learned potential PET-MAD ranked its faces and endings, and with D3 chose the arrangement, and but for magnetic metals and some other magnets set the film's thinning and inner displacements and each slab's far face, which DFT holds as they are. r²SCAN+rVV10 in our DFT code (PAW, 480 eV, dipole correction) relaxed up to 6 Å on each side of the interface, and the same atoms of each slab alone, for up to three pairs of endings. The values are those of the pair with the highest work of separation less the cost of its two cuts, which is the potential's less what the bare slabs gain in DFT. Band edges are those of the unstrained bulk crystals in HSE06, plus any spin–orbit shift from r²SCAN in VASP, lined up by the atoms' potentials in each slab's middle, and followed to the interface along any field there.", "check_against_measurements": {"summary": "The barriers were compared with published measurements on 249 pairs, whatever face was measured and with a pair's two barriers related by its measured gap, and were 0.45 eV off for electrons and 0.53 for holes (root mean square), with the largest misses on wide gaps. Their differences between two substrates under one metal beat predicting none, though for electrons only narrowly without the gaps of over 5 eV, but those between two metals on one substrate didn't: they were 0.44 eV off against 0.38, though 70% of those measured at 0.2 eV or more had the right sign. The works were compared with those of 62 pairs, mostly from liquid drops on ceramics or glass and then raised by 28% (the median by which the solid metals' calculated surface energies exceed their liquids' measured surface tensions), and were 0.76 J/m² too high on average, most of all on nitrides, SiC and diamond, and their differences were worse than predicting none (1.04 against 0.54 J/m²). The dipole is unchecked. Where two metals' barriers were calculated to differ by 0.65 eV or more, the measured difference was typically a third of that, so a ranking of metals is the calculation's, and may not hold in real contacts. The 25 electron barriers that were calculated at 0.6 eV or less, with 1.5 eV or more for holes, were 0.5 eV too low on average. About a fifth of the library was added after this comparison: most of its magnets, ordered alloys and semimetals, every crystal of over 24 atoms, and those with Pr, Nd or a noble gas. Eleven electron barriers with those metals, seven of them Cr's, were then 0.77 eV off, or 0.43 without Cr on BN, which was 2.2 eV too low. Three more were stopped unfinished.", "properties": {"electron barrier": {"bar": "missed, with an error in a change of substrate of 0.63 eV, against a bar of 0.40 and 1.31 for predicting no change", "least_change_taken_as_resolved": "0.65 eV"}, "hole barrier": {"bar": "missed, with an error in a change of substrate of 0.80 eV, against a bar of 0.40 and 1.71 for predicting no change", "least_change_taken_as_resolved": "0.8 eV"}}, "failed": {"a barrier's change between two metals on one substrate": "an error of 0.44 eV, against a bar of 0.40 and 0.38 for predicting no change", "work of separation": "an error in a change of 1.04 J/m², against a bar of 0.45 and 0.54 for predicting no change"}}, "known_limit": "Against measurements of liquid metals on crystals with a gap, this method's works of separation did worse than predicting no change. They are those of ideal, clean faces, and can be many times the measured ones, above all on diamond, SiC and nitrides.", "warnings": ["Nothing tests how far the two crystals would react in time, or whether this interface could be grown. Other faces, endings or oxygen contents can give very different values."], "caution": "Some of these results are doubtful; see the notes after them.", "substrate": {"formula": "TiS3", "space_group": "P2_1/m", "lattice_lengths_A": [4.988, 3.403, 8.81], "face": "(001)", "cells_in_the_ending": 1, "outer_planes_before_relaxing": "S₂, Ti at 1.5 Å, S at 2.4 Å", "on_the_relaxed_bare_face": "each element's outermost atom lies at a depth of 0.0 Å for S and 1.5 Å for Ti", "hse06_gap_eV": 1.09, "r2scan_rvv10_gap_without_spin_orbit_coupling_eV": 0.49, "spin_orbit_coupling_included": false, "bare_ionisation_energy_eV": 5.85, "bare_electron_affinity_eV": 4.76}, "film": {"formula": "CoSi", "space_group": "P2_13", "lattice_lengths_A": [4.376, 4.376, 4.376], "face": "(110)", "cells_in_the_ending": 1, "outer_planes_before_relaxing": "Si, CoSi at 0.6 Å, Co₂ at 1.4 Å, CoSi at 2.1 Å", "on_the_relaxed_bare_face": "each element's outermost atom lies at a depth of 0.0 Å for Si and 0.6 Å for Co", "note": "The lattice lengths are the unstrained crystal's, and the bare levels the strained film's.", "bare_work_function_eV": 5.01}, "fit": "2 cells of CoSi(110) on 3 of TiS₃(001), with [1-10] along [1-10], in 50.9 Å² and 136 atoms; the film is strained by −1.3% and −4.8% in the plane and +2.6% along its normal", "values": {"electron_barrier_eV": 0.21, "hole_barrier_eV": 0.87, "work_of_separation_J_per_m2": 1.0, "shortest_distance_across_A": 2.2, "interface_dipole_eV": 0.04}, "standard_errors": {"electron_barrier_eV": 0.2, "hole_barrier_eV": 0.2, "interface_dipole_eV": 0.2}, "definitions": {"electron_barrier_eV": "The substrate's conduction edge less the Fermi level.", "hole_barrier_eV": "The Fermi level less the substrate's valence edge.", "work_of_separation_J_per_m2": "The energy to part the interface into two relaxed slabs, with the film still strained.", "shortest_distance_across_A": "The shortest distance between an atom of the substrate and one of the film.", "interface_dipole_eV": "How far joining raises the film's levels against the substrate's, from where a common vacuum level puts them.", "standard_errors": "Rough allowances for tied endings, a field in a slab, charge in r²SCAN's bands or a semimetal's gap on the k-mesh. They aren't statistical, and leave out the method's own error."}, "search": ["the learned potential PET-MAD, with D3's dispersion, relaxed 32 placings, and has a work of separation of 1.19 J/m² for this one", "TiS₃ ends, before relaxing and in one cell of its face, in S₂, Ti at 1.5 Å, S at 2.4 Å", "CoSi ends, before relaxing and in one cell of its face, in Si, CoSi at 0.6 Å, Co₂ at 1.4 Å, CoSi at 2.1 Å", "CoSi is chiral, and the search may have laid it in either hand"], "other_endings": [], "bonding": "shortest distance across 2.20 Å (Si–S, the film's atom first); contacts within 1.17 times their covalent radii and 0.7 Å of both atoms' shortest: Si–S 7.9 per nm² at 2.20–2.40 Å, Co–S 3.9 per nm² at 2.23–2.24 Å", "structure": {"cell_A": [[3.403, 4.988, 0.0], [-6.806, 4.988, 0.0], [0.0, 0.0, 50.4]], "symbols": "S S Ti S S Ti S S S S Ti S S Ti S S S S Ti S S Ti S S S S Ti S S Ti S S S S Ti S S Ti S S S S Ti S S Ti S S S S Ti S S Ti S S S S Ti S S Ti S S S S Ti S S Ti S S Si Co Si Co Co Co Si Si Si Co Si Co Co Co Si Si Si Co Si Co Co Co Si Si Si Co Si Co Co Co Si Si Si Co Si Co Co Co Si Si Si Co Si Co Co Co Si Si Si Co Si Co Co Co Si Si Si Co Si Co Co Co Si Si", "substrate_atoms": 72, "positions_from_the_learned_potential_A": [[-5.95, 4.88, 6.68], [-2.56, 6.91, 6.68], [-0.85, 5.89, 8.18], [-4.25, 3.4, 9.08], [-2.55, 5.89, 9.94], [-2.55, 8.38, 10.84], [-0.85, 7.36, 12.33], [-4.25, 4.4, 12.35], [-2.55, 6.02, 15.39], [-2.55, 8.05, 15.42], [-0.85, 7.02, 16.91], [-4.25, 4.53, 17.8], [-2.55, 7.02, 18.68], [-5.96, 4.53, 19.58], [-4.25, 3.51, 21.06], [-0.85, 5.53, 21.09], [-2.55, 7.16, 24.13], [-2.55, 9.18, 24.15], [-4.25, 3.17, 25.64], [-0.83, 5.65, 26.59], [-2.54, 8.15, 27.39], [-2.55, 5.61, 28.34], [-4.31, 4.64, 29.91], [-0.81, 6.85, 29.67], [0.86, 4.88, 6.68], [0.84, 1.92, 6.68], [-4.25, 5.89, 8.18], [-4.25, 8.39, 9.08], [-5.95, 5.89, 9.94], [0.85, 3.39, 10.84], [-4.25, 7.36, 12.33], [2.55, 4.4, 12.35], [-5.96, 6.02, 15.39], [0.85, 3.06, 15.42], [-4.25, 7.02, 16.91], [2.55, 4.53, 17.8], [0.85, 2.03, 18.68], [0.85, 4.53, 19.58], [-4.25, 8.49, 21.06], [-4.25, 5.53, 21.09], [0.85, 2.17, 24.13], [0.85, 4.2, 24.15], [-4.25, 8.16, 25.64], [-4.25, 5.65, 26.57], [0.85, 3.16, 27.4], [-5.98, 5.69, 28.32], [2.59, 4.37, 29.66], [-4.27, 6.81, 29.75], [-2.55, 4.88, 6.68], [-2.56, 1.92, 6.68], [-0.85, 0.9, 8.18], [-0.85, 3.4, 9.08], [0.85, 5.89, 9.94], [-2.55, 3.39, 10.84], [-0.85, 2.37, 12.33], [-0.85, 4.4, 12.35], [0.85, 6.02, 15.39], [-2.55, 3.06, 15.42], [-0.85, 2.03, 16.91], [-0.85, 4.53, 17.8], [-2.55, 2.03, 18.68], [-2.55, 4.53, 19.58], [-0.85, 3.51, 21.06], [2.55, 5.53, 21.09], [-2.55, 2.17, 24.13], [-2.55, 4.2, 24.15], [-0.85, 3.17, 25.64], [-0.87, 0.7, 26.57], [-2.56, 3.17, 27.39], [0.87, 5.66, 28.38], [-0.89, 4.29, 29.77], [-0.89, 2.06, 29.91], [-2.45, 7.48, 43.72], [-1.06, 5.81, 43.12], [-3.11, 5.01, 43.2], [-5.04, 5.86, 42.46], [-4.25, 3.3, 42.28], [-2.88, 6.87, 41.55], [-2.87, 9.14, 41.72], [-1.52, 5.08, 41.01], [-4.06, 5.04, 40.65], [-2.74, 3.32, 40.02], [-1.39, 7.56, 40.06], [-3.38, 8.32, 39.36], [-2.53, 5.81, 39.1], [-4.58, 4.37, 38.47], [-4.59, 6.62, 38.44], [-3.22, 2.58, 37.88], [-2.36, 7.56, 37.49], [-1.05, 5.82, 36.9], [-3.11, 5.06, 36.89], [-5.09, 5.82, 36.22], [-4.23, 3.31, 35.97], [-2.89, 6.86, 35.36], [-2.9, 9.11, 35.29], [-1.53, 5.07, 34.74], [-4.09, 5.05, 34.3], [-2.76, 3.31, 33.71], [-1.43, 7.53, 33.69], [-3.39, 8.3, 33.16], [-2.54, 5.77, 32.9], [-4.63, 4.39, 32.09], [-4.52, 6.68, 32.09], [-0.02, 7.35, 31.67], [0.96, 4.99, 43.72], [-4.47, 8.31, 43.12], [0.29, 2.51, 43.2], [-1.64, 3.37, 42.46], [-0.84, 0.81, 42.28], [0.53, 4.38, 41.55], [0.53, 6.65, 41.72], [-4.92, 7.57, 41.01], [-0.66, 2.55, 40.65], [-6.14, 5.81, 40.02], [2.01, 5.06, 40.06], [0.03, 5.82, 39.36], [0.87, 3.31, 39.1], [-1.18, 1.87, 38.47], [-1.19, 4.13, 38.44], [-6.62, 5.07, 37.88], [1.04, 5.07, 37.49], [-4.45, 8.31, 36.9], [0.3, 2.56, 36.89], [-1.69, 3.33, 36.22], [-0.83, 0.82, 35.97], [0.51, 4.36, 35.36], [0.5, 6.62, 35.3], [-4.93, 7.56, 34.73], [-0.68, 2.56, 34.3], [-6.16, 5.8, 33.7], [1.97, 5.04, 33.69], [0.02, 5.8, 33.18], [0.87, 3.27, 32.88], [-1.23, 1.91, 32.1], [-1.12, 4.21, 32.07], [-3.45, 9.87, 31.66]], "relaxed_positions_A": [[-5.95, 4.88, 6.68], [-2.56, 6.91, 6.68], [-0.85, 5.89, 8.18], [-4.25, 3.4, 9.08], [-2.55, 5.89, 9.94], [-2.55, 8.38, 10.84], [-0.85, 7.36, 12.33], [-4.25, 4.4, 12.35], [-2.55, 6.02, 15.39], [-2.55, 8.05, 15.42], [-0.85, 7.02, 16.91], [-4.25, 4.53, 17.8], [-2.55, 7.02, 18.68], [-5.96, 4.53, 19.58], [-4.25, 3.51, 21.06], [-0.85, 5.53, 21.09], [-2.55, 7.16, 24.13], [-2.55, 9.18, 24.15], [-4.25, 3.17, 25.64], [-0.84, 5.65, 26.58], [-2.55, 8.15, 27.39], [-2.55, 5.61, 28.34], [-4.33, 4.64, 29.9], [-0.82, 6.86, 29.68], [0.86, 4.88, 6.68], [0.84, 1.92, 6.68], [-4.25, 5.89, 8.18], [-4.25, 8.39, 9.08], [-5.95, 5.89, 9.94], [0.85, 3.39, 10.84], [-4.25, 7.36, 12.33], [2.55, 4.4, 12.35], [-5.96, 6.02, 15.39], [0.85, 3.06, 15.42], [-4.25, 7.02, 16.91], [2.55, 4.53, 17.8], [0.85, 2.03, 18.68], [0.85, 4.53, 19.58], [-4.25, 8.49, 21.06], [-4.25, 5.53, 21.09], [0.85, 2.17, 24.13], [0.85, 4.2, 24.15], [-4.25, 8.16, 25.64], [-4.26, 5.66, 26.58], [0.85, 3.17, 27.41], [-5.99, 5.7, 28.32], [2.6, 4.38, 29.67], [-4.27, 6.77, 29.75], [-2.55, 4.88, 6.68], [-2.56, 1.92, 6.68], [-0.85, 0.9, 8.18], [-0.85, 3.4, 9.08], [0.85, 5.89, 9.94], [-2.55, 3.39, 10.84], [-0.85, 2.37, 12.33], [-0.85, 4.4, 12.35], [0.85, 6.02, 15.39], [-2.55, 3.06, 15.42], [-0.85, 2.03, 16.91], [-0.85, 4.53, 17.8], [-2.55, 2.03, 18.68], [-2.55, 4.53, 19.58], [-0.85, 3.51, 21.06], [2.55, 5.53, 21.09], [-2.55, 2.17, 24.13], [-2.55, 4.2, 24.15], [-0.85, 3.17, 25.64], [-0.87, 0.7, 26.57], [-2.56, 3.17, 27.4], [0.86, 5.66, 28.38], [-0.89, 4.29, 29.76], [-0.89, 2.07, 29.89], [-2.43, 7.49, 43.79], [-1.05, 5.82, 43.2], [-3.1, 5.01, 43.27], [-5.02, 5.87, 42.53], [-4.23, 3.31, 42.35], [-2.86, 6.87, 41.62], [-2.86, 9.14, 41.79], [-1.5, 5.08, 41.08], [-4.05, 5.04, 40.72], [-2.72, 3.32, 40.09], [-1.37, 7.56, 40.13], [-3.36, 8.32, 39.43], [-2.52, 5.81, 39.18], [-4.57, 4.37, 38.55], [-4.57, 6.63, 38.51], [-3.21, 2.58, 37.95], [-2.34, 7.56, 37.56], [-1.03, 5.82, 36.95], [-3.1, 5.05, 36.94], [-5.07, 5.83, 36.28], [-4.22, 3.31, 36.0], [-2.88, 6.86, 35.41], [-2.88, 9.12, 35.34], [-1.51, 5.07, 34.78], [-4.08, 5.05, 34.33], [-2.74, 3.31, 33.71], [-1.41, 7.54, 33.76], [-3.36, 8.3, 33.18], [-2.52, 5.77, 32.93], [-4.63, 4.39, 32.1], [-4.5, 6.69, 32.14], [-0.04, 7.36, 31.69], [0.97, 4.99, 43.79], [-4.45, 8.31, 43.2], [0.31, 2.52, 43.27], [-1.62, 3.37, 42.53], [-0.83, 0.81, 42.35], [0.54, 4.38, 41.62], [0.55, 6.65, 41.79], [-4.9, 7.58, 41.08], [-0.64, 2.55, 40.72], [-6.12, 5.82, 40.09], [2.03, 5.07, 40.13], [0.04, 5.83, 39.43], [0.89, 3.32, 39.18], [-1.16, 1.88, 38.55], [-1.17, 4.13, 38.51], [-6.61, 5.08, 37.95], [1.06, 5.07, 37.56], [-4.43, 8.31, 36.94], [0.31, 2.56, 36.94], [-1.67, 3.33, 36.28], [-0.81, 0.82, 36.0], [0.53, 4.36, 35.41], [0.52, 6.62, 35.35], [-4.92, 7.56, 34.78], [-0.68, 2.56, 34.33], [-6.15, 5.81, 33.7], [1.99, 5.04, 33.76], [0.04, 5.8, 33.2], [0.89, 3.27, 32.92], [-1.23, 1.92, 32.1], [-1.11, 4.22, 32.1], [-3.46, 9.88, 31.68]], "largest_force_eV_per_A": 0.02}, "notes_on_the_results": {"warnings": ["The Fermi level has reached r²SCAN's own conduction band, whose carriers hold it back, so the barriers are less sure. The edges are read just behind the relaxed atoms."]}, "run_times": ["structure search with the learned potential PET-MAD and D3 (136 atoms): 216 s on 16 vCPUs (AMD EPYC).", "r²SCAN+rVV10 potentials and edges of a bulk crystal in our DFT code (8 atoms): 4 s on 16 vCPUs (AMD EPYC).", "HSE06 band edges of a bulk crystal in our DFT code (8 atoms): 6 s on 16 vCPUs (AMD EPYC).", "r²SCAN+rVV10 relaxation of a slab in our DFT code, 3 runs (64 to 136 atoms): 81 to 697 s each on 16 vCPUs (Intel Xeon).", "r²SCAN+rVV10 single point of a slab in our DFT code, 3 runs (64 to 136 atoms): 58 to 725 s each on 16 vCPUs (Intel Xeon)."]}